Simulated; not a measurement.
{"formula": "ScZrGa4", "space_group": "Imm2", "property": "orbital make-up of the electronic states", "method": {"name": "r²SCAN, with Löwdin's projections of the states", "program": "our DFT code", "known_error": "In our tests on 61 crystals, our DFT code and VASP agreed within 0.05 eV on a centre and 1 point on a share nine times in ten, but another choice of orbitals often changes a share by 10 to 60% of itself, and typically moves a centre by 0.1 eV, or by 0.3 for an early metal's d and 0.7 for a metal's p."}, "notes": ["Our DFT code projects the states on free atoms' orbitals, made orthogonal by Löwdin's method, and our own script averages over energy, so counts and shares are approximate.", "A shell's centre is the mean energy of the middle 80% of its filled states, over all its element's atoms, and its marks are the means around their 10% and 90% points. Its count includes its share of the bonds, so a formally empty shell has one too.", "Energies are from the Fermi level, and states are counted down to −17 eV. A shell may have gaps between its marks, so its centre is a mean and needn't be a level. Weight in a distant band can pull a mark far out, and the centre too.", "Densities of states are of both spins, and are converged to about 5%, except beside narrow peaks and in dips. Those at the Fermi level are averaged over about 0.1 eV, so beside a steep edge they take in its tail.", "The rest of the states lies in shells that aren't named, such as most elements' outer s, or in no orbital, as between the atoms. Most metals' empty p shells aren't projected on, so their neighbours' counts and shares take in part of that weight.", "The d shell of Sc is wide enough to take in part of the neighbours' states, so its weight in the filled states and at the Fermi level can be too high."], "values": {"filled_shells": {"Sc 3d": {"electrons_per_atom": 1.9, "centre_eV": -1.66, "lower_mark_eV": -6.0, "upper_mark_eV": -0.2}, "Zr 4d": {"electrons_per_atom": 3.2, "centre_eV": -1.9, "lower_mark_eV": -6.1, "upper_mark_eV": -0.3}, "Ga 4s": {"electrons_per_atom": 1.0, "centre_eV": -7.19, "lower_mark_eV": -10.2, "upper_mark_eV": -2.8}, "Ga 4p": {"electrons_per_atom": 2.3, "centre_eV": -3.54, "lower_mark_eV": -8.2, "upper_mark_eV": -1.0}}, "states_at_the_fermi_level_per_eV_per_atom": 0.37, "mean_states_per_eV_per_atom_in_ranges_from_the_fermi_level": {"−1.5 to 0 eV": 0.51, "−0.3 to 0 eV": 0.46, "0 to 0.3 eV": 0.32, "0 to 1.5 eV": 0.36}, "shares_at_the_fermi_level_percent": {"Zr 4d": 32, "Sc 3d": 32, "Ga 4p": 28, "Ga 4s": 5, "the rest": 3}, "states_at_the_fermi_level_per_eV_per_atom_of_its_element": {"Sc 3d": 0.69, "Zr 4d": 0.71, "Ga 4s": 0.025, "Ga 4p": 0.16}}, "structure": {"cell": {"a": 4.013, "b": 6.618, "c": 7.917}, "sites": [["Sc", "2a", 0, 0, 0], ["Zr", "2b", 0, 0.5, 0.1352], ["Ga", "4d", 0, 0.2045, 0.4146], ["Ga", "4d", 0, 0.3018, 0.7266]], "relaxed_in": "r²SCAN", "starting_structure": "a guess, made by putting other elements into another crystal's structure, and relaxing or resizing it with learned potentials"}, "ground_state": {"method": "r²SCAN", "program": "our DFT code", "energy_above_hull_meV_per_atom": 1, "magnetic_order": "none"}, "notes_on_the_results": {"notes": ["Within 1.5 eV of the Fermi level the density of states, per eV and atom and averaged over about 0.1 eV, is highest (0.63) at +1.45 eV. Within 1.5 eV of the Fermi level it is lowest (0.16) at +0.60 eV."]}, "run_times": {"this_property": ["Our DFT code, r²SCAN single point with density of states (6 atoms, 10×10×10 k-mesh, 19×19×19 k-mesh for the density of states): 63 s on 16 vCPUs (AMD EPYC)."]}}